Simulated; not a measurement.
{"material": "amorphous Al₇₂Si₂₀La₈ oxide", "family": "silicate, aluminate and oxynitride glasses", "design": {"Al": 72, "Mg": 0, "Sr": 0, "La": 8, "Y": 0, "Sc": 0, "Ta": 0, "Ti": 0, "nitrogen": 0}, "nominal_atomic_percent": {"Al": 27.69, "Si": 7.69, "La": 3.08, "O": 61.54}, "method": "One small cell of this glass, which a learned potential quenched from the melt. r²SCAN in the DFT code relaxed the atoms without spin, in a cell whose volume the potential had set, and HSE06 was run on the result. A gap lies between a cell's highest filled and lowest empty levels at Γ, so tail and defect states count. The formation energy is from the elements' crystals and O₂ and N₂ molecules, with no correction. The quench is many orders of magnitude faster than any real melt's, and the glass has no hydrogen or pores, so a deposited film may be denser or lighter. This composition may crystallise or unmix when it is really melted.", "check_against_measurements": "None of these values has been checked against measurements.", "atoms_in_the_cell": {"Al": 22, "La": 2, "O": 48, "Si": 6}, "shows_crystalline_order": false, "formation_energy_ev_per_atom": -3.127, "r2scan_gap_ev": 4.109, "hse06_gap_ev": 5.175, "relaxation": {"converged": true, "steps": 8, "energy_change_ev": -0.172, "largest_force_left_ev_per_angstrom": 0.055}, "structure_from_the_learned_potential": {"cubic_cell_side_angstrom": 9.898, "positions_angstrom": {"Al": [[1.879, 2.906, 2.985], [9.428, 5.067, 3.739], [4.75, 7.158, 5.884], [1.969, 4.374, 8.543], [0.874, 2.538, 5.337], [1.158, 1.314, 7.763], [5.818, 1.932, 0.149], [4.578, 6.204, 0.151], [2.336, 7.904, 0.587], [6.499, 6.496, 2.888], [2.476, 0.159, 4.687], [1.098, 7.439, 3.165], [4.243, 9.394, 8.514], [1.928, 5.004, 1.337], [8.501, 0.274, 8.888], [3.619, 0.453, 1.691], [6.43, 0.714, 6.403], [5.909, 4.569, 7.658], [3.792, 4.305, 5.185], [0.849, 0.461, 2.503], [4.815, 4.045, 2.341], [4.145, 2.453, 7.808]], "La": [[7.202, 7.366, 7.906], [7.65, 1.952, 3.091]], "O": [[2.243, 3.532, 4.739], [4.975, 8.206, 7.344], [9.837, 2.5, 6.884], [2.486, 9.689, 8.217], [0.779, 4.462, 2.648], [6.259, 0.118, 4.72], [4.0, 7.911, 9.833], [2.095, 9.458, 1.36], [5.723, 2.646, 1.766], [8.473, 8.567, 9.794], [4.877, 0.929, 7.312], [8.666, 2.97, 1.406], [5.023, 4.149, 4.031], [5.385, 3.162, 8.859], [9.213, 3.855, 5.042], [7.092, 7.918, 2.054], [9.855, 1.605, 9.226], [3.038, 5.295, 9.678], [7.809, 5.467, 3.349], [1.565, 7.773, 6.549], [9.645, 7.413, 2.1], [3.105, 3.832, 2.016], [4.874, 9.476, 2.501], [0.407, 1.802, 3.784], [3.279, 6.089, 5.489], [7.452, 9.657, 7.445], [1.395, 5.158, 7.076], [4.429, 3.823, 6.738], [7.379, 2.127, 5.837], [4.379, 0.783, 0.066], [0.827, 4.113, 0.002], [1.236, 7.551, 9.18], [7.247, 1.083, 9.777], [0.745, 6.309, 4.581], [5.587, 7.435, 4.209], [5.246, 5.716, 1.769], [2.876, 1.236, 3.217], [1.828, 1.128, 6.003], [3.834, 8.957, 4.946], [9.016, 0.017, 2.148], [2.213, 6.717, 1.93], [1.219, 1.995, 1.486], [5.891, 5.815, 8.994], [2.415, 2.659, 8.186], [1.291, 9.063, 3.799], [5.94, 5.985, 6.455], [7.686, 4.235, 7.396], [0.091, 9.623, 7.76]], "Si": [[1.302, 8.563, 7.948], [1.691, 6.272, 5.969], [0.078, 2.703, 0.544], [8.515, 8.436, 1.542], [8.428, 3.244, 6.392], [5.185, 9.04, 3.992]]}}, "structure_relaxed_by_dft": {"cubic_cell_side_angstrom": 9.898, "positions_angstrom": {"Al": [[1.87, 2.909, 2.976], [9.383, 5.026, 3.704], [4.734, 7.165, 5.869], [1.974, 4.379, 8.545], [0.818, 2.522, 5.303], [1.104, 1.322, 7.755], [5.814, 1.936, 0.144], [4.617, 6.205, 0.12], [2.388, 7.897, 0.585], [6.497, 6.517, 2.881], [2.455, 0.146, 4.693], [1.109, 7.398, 3.162], [4.245, 9.412, 8.47], [1.941, 5.012, 1.336], [8.455, 0.279, 9.03], [3.681, 0.468, 1.692], [6.424, 0.74, 6.448], [5.921, 4.588, 7.604], [3.75, 4.322, 5.185], [0.94, 0.455, 2.483], [4.808, 4.076, 2.356], [4.135, 2.468, 7.79]], "La": [[7.219, 7.369, 7.842], [7.588, 1.664, 2.779]], "O": [[2.227, 3.503, 4.739], [4.981, 8.214, 7.314], [9.793, 2.475, 6.861], [2.479, 9.679, 8.208], [0.786, 4.468, 2.646], [6.335, 0.019, 4.822], [4.041, 7.907, 9.821], [2.176, 9.449, 1.353], [5.642, 2.654, 1.747], [8.474, 8.505, 9.789], [4.822, 0.937, 7.277], [8.686, 3.036, 1.426], [4.984, 4.225, 4.039], [5.468, 3.112, 8.786], [9.231, 3.834, 5.027], [7.134, 7.948, 2.088], [9.778, 1.649, 9.237], [3.064, 5.294, 9.666], [7.786, 5.515, 3.397], [1.488, 7.775, 6.575], [9.666, 7.308, 2.086], [3.104, 3.836, 2.013], [5.0, 9.635, 2.567], [0.423, 1.779, 3.741], [3.248, 6.117, 5.504], [7.356, 9.768, 7.644], [1.382, 5.167, 7.09], [4.386, 3.87, 6.755], [7.303, 2.172, 5.892], [4.402, 0.778, 0.042], [0.832, 4.144, 0.008], [1.252, 7.554, 9.207], [7.265, 1.029, 0.245], [0.727, 6.29, 4.587], [5.546, 7.441, 4.181], [5.272, 5.722, 1.741], [2.847, 1.214, 3.196], [1.782, 1.113, 5.993], [3.845, 8.994, 4.951], [9.144, 9.83, 2.063], [2.257, 6.714, 1.932], [1.242, 2.001, 1.447], [5.91, 5.815, 8.948], [2.401, 2.656, 8.191], [1.311, 9.024, 3.783], [5.933, 5.999, 6.407], [7.711, 4.305, 7.356], [0.061, 9.62, 7.821]], "Si": [[1.286, 8.575, 7.984], [1.657, 6.283, 5.975], [0.083, 2.74, 0.557], [8.574, 8.356, 1.52], [8.401, 3.261, 6.361], [5.213, 9.061, 4.034]]}}, "run_times": ["a learned potential's quench at 7 K/ps in LAMMPS, 4 melts to a run, 4 runs (398 to 400 atoms): 3,447 to 4,974 s each on 4 vCPUs (AMD EPYC).", "a learned potential's quench of 6 small cells in LAMMPS (78 atoms): 244 s on 4 vCPUs (AMD EPYC).", "r²SCAN relaxation, 6 runs (78 atoms): 23 to 62 s each on 16 vCPUs (AMD EPYC, Intel Xeon).", "r²SCAN single point, 6 runs (78 atoms): 6 to 15 s each on 16 vCPUs (AMD EPYC, Intel Xeon).", "HSE06 single point, 6 runs (78 atoms): 13 to 35 s each on 16 vCPUs (Intel Xeon)."]}